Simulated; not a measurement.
{"series": "Single impacts of Ar at 50 eV on bare Si₀.₅Ge₀.₅(100), with buckled dimers (p(2×2)), at 55° from the normal", "what_changes": "the aim, and with it the azimuth", "about": "These values are gathered from the members' own records, and the series may have further members that aren't given here. A pair of members is compared in the methods that have both. The methods disagree on it if two put it in opposite orders, each by more than any stated margin, and it's otherwise too close to tell if one is within that margin. Signs are counted likewise. A percentage is null where the mean size is within the margin. Agreement between methods doesn't show that they're right.", "quantities": [{"quantity": "the share of its energy that the projectile takes away, in %", "methods_and_checks": ["Each value is from one trajectory of a neutral atom into a slab at rest, by Born–Oppenheimer dynamics in VASP in the functional that is named. It hasn't been checked against measurements. The periodic cells are small, which can change what leaves and the damage. Such cells were tested against much larger ones with Ar, on a learned potential. Where either cell lost an atom off its top, both lost as many in about 70%. The counts of broken bonds differed by 28% of their mean. Bonds are judged by distance."], "members": [{"member": "point 1 of an evenly scattered sequence", "note": "In r²SCAN: The Ar is reflected, and keeps 34.95 eV (69.9% of its energy). Nothing else leaves within 555 fs. Once relaxed, atoms of the slab that have moved by over 1 Å: 1 Ge and 1 Si (the deepest began 0.9 Å beneath the host's top). The furthest move is 2.27 Å. Bonds between its remaining atoms that are broken: 2 Ge–Si, 1 Ge–Ge and 1 Si–Si. New ones: 4 Ge–Si, 2 Si–Si and 1 Ge–Ge (2.38 to 2.71 Å). Its own record lists a doubt.", "r²SCAN": 69.9}, {"member": "point 2 of an evenly scattered sequence", "note": "In r²SCAN: The Ar is reflected, and keeps 4.01 eV (8.0% of its energy). Nothing else leaves within 608 fs. Once relaxed, atoms of the slab that have moved by over 1 Å: 4 Ge and 4 Si (the deepest began 2.9 Å beneath the host's top). The furthest move is 5.66 Å. Bonds between its remaining atoms that are broken: 6 Si–Si, 4 Ge–Ge and 2 Ge–Si. New ones: 6 Si–Si, 6 Ge–Si and 3 Ge–Ge (2.29 to 2.87 Å). Its own record lists a doubt.", "r²SCAN": 8.0}]}, {"quantity": "the projectile's greatest depth beneath the host's highest atom, in Å", "methods_and_checks": ["Each value is from one trajectory of a neutral atom into a slab at rest, by Born–Oppenheimer dynamics in VASP in the functional that is named. It hasn't been checked against measurements."], "members": [{"member": "point 1 of an evenly scattered sequence", "note": "Its own record lists a doubt.", "r²SCAN": -0.49}, {"member": "point 2 of an evenly scattered sequence", "note": "Its own record lists a doubt.", "r²SCAN": 1.84}]}, {"quantity": "the greatest kinetic energy of any of the slab's atoms, in eV", "methods_and_checks": ["Each value is from one trajectory of a neutral atom into a slab at rest, by Born–Oppenheimer dynamics in VASP in the functional that is named. It hasn't been checked against measurements."], "members": [{"member": "point 1 of an evenly scattered sequence", "note": "Its own record lists a doubt.", "r²SCAN": 6.4}, {"member": "point 2 of an evenly scattered sequence", "note": "Its own record lists a doubt.", "r²SCAN": 10.65}]}, {"quantity": "the potential energy at the step with the greatest force on the projectile, in eV", "methods_and_checks": ["Single points in VASP on structures from one r²SCAN trajectory for each member, counted from the slab at rest and the projectile far away. All the methods share those structures, and what an impact leaves is partly chance, so their agreement doesn't make a jump between members a trend. No such energy has been checked against a measurement."], "members": [{"member": "point 1 of an evenly scattered sequence", "note": "Its own record lists a doubt.", "r²SCAN": 10.73, "r²SCAN+rVV10": 10.57, "PBEsol": 10.11, "RPBE": 11.41}, {"member": "point 2 of an evenly scattered sequence", "note": "Its own record lists a doubt.", "r²SCAN": 17.23, "r²SCAN+rVV10": 17.03, "PBEsol": 16.24, "RPBE": 17.79}], "agreement": {"margin": 0.2, "all methods": {"on_each_member's_sign": {"agree": 2, "disagree": 0}, "on_each_pair's_order": {"agree": 1, "disagree": 0}}, "r²SCAN+rVV10 against r²SCAN": {"on_each_member's_sign": {"agree": 2, "disagree": 0}, "on_each_pair's_order": {"agree": 1, "disagree": 0}, "mean_difference": -0.18, "mean_absolute_difference_as_percent_of_the_mean_size": 1.3, "mean_absolute_difference_in_changes_between_members_as_percent_of_their_mean_size": 0.6}, "PBEsol against r²SCAN": {"on_each_member's_sign": {"agree": 2, "disagree": 0}, "on_each_pair's_order": {"agree": 1, "disagree": 0}, "mean_difference": -0.805, "mean_absolute_difference_as_percent_of_the_mean_size": 5.8, "mean_absolute_difference_in_changes_between_members_as_percent_of_their_mean_size": 5.7}, "RPBE against r²SCAN": {"on_each_member's_sign": {"agree": 2, "disagree": 0}, "on_each_pair's_order": {"agree": 1, "disagree": 0}, "mean_difference": 0.62, "mean_absolute_difference_as_percent_of_the_mean_size": 4.4, "mean_absolute_difference_in_changes_between_members_as_percent_of_their_mean_size": 1.8}}}, {"quantity": "the lasting energy of the relaxed slab and of all that left it, in eV", "methods_and_checks": ["Single points in VASP on structures from one r²SCAN trajectory for each member, counted from the slab at rest and the projectile far away. All the methods share those structures, and what an impact leaves is partly chance, so their agreement doesn't make a jump between members a trend. No such energy has been checked against a measurement. The periodic cells are small, which can change what leaves and the damage. Such cells were tested against much larger ones with Ar, on a learned potential. Where either cell lost an atom off its top, both lost as many in about 70%. The counts of broken bonds differed by 28% of their mean. Bonds are judged by distance."], "members": [{"member": "point 1 of an evenly scattered sequence", "note": "One k-point couples the damage to its periodic images, so each method's value includes +0.51 eV, by which a shifted 2×2 mesh changes r²SCAN's on the same structures. Its own record lists a doubt.", "r²SCAN": 2.85, "r²SCAN+rVV10": 2.8, "PBEsol": 2.45, "RPBE": 2.59}, {"member": "point 2 of an evenly scattered sequence", "note": "One k-point couples the damage to its periodic images, so each method's value includes +0.89 eV, by which a shifted 2×2 mesh changes r²SCAN's on the same structures. Its own record lists a doubt.", "r²SCAN": 8.15, "r²SCAN+rVV10": 8.27, "PBEsol": 7.28, "RPBE": 7.02}], "agreement": {"margin": 0.3, "all methods": {"on_each_member's_sign": {"agree": 2, "disagree": 0}, "on_each_pair's_order": {"agree": 1, "disagree": 0}}, "r²SCAN+rVV10 against r²SCAN": {"on_each_member's_sign": {"agree": 2, "disagree": 0}, "on_each_pair's_order": {"agree": 1, "disagree": 0}, "mean_difference": 0.035, "mean_absolute_difference_as_percent_of_the_mean_size": 1.5, "mean_absolute_difference_in_changes_between_members_as_percent_of_their_mean_size": 3.2}, "PBEsol against r²SCAN": {"on_each_member's_sign": {"agree": 2, "disagree": 0}, "on_each_pair's_order": {"agree": 1, "disagree": 0}, "mean_difference": -0.635, "mean_absolute_difference_as_percent_of_the_mean_size": 11.5, "mean_absolute_difference_in_changes_between_members_as_percent_of_their_mean_size": 8.9}, "RPBE against r²SCAN": {"on_each_member's_sign": {"agree": 2, "disagree": 0}, "on_each_pair's_order": {"agree": 1, "disagree": 0}, "mean_difference": -0.695, "mean_absolute_difference_as_percent_of_the_mean_size": 12.6, "mean_absolute_difference_in_changes_between_members_as_percent_of_their_mean_size": 16.4}}}]}